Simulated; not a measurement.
{"material": "Cmcm CaTi₂O₄(001) on Pmn2₁ Cu₃PSe₄(110)", "family": "metals on semiconductors and insulators", "design": {"substrate": "Cu3PSe4", "film": "CaTi2O4", "fit": 1}, "method": "One abrupt interface between two stoichiometric slabs in vacuum, at 0 K, with the film strained to the substrate. Indices are on the axes of each space group's standard setting. Each crystal was relaxed beforehand in r²SCAN+rVV10 in VASP. The learned potential PET-MAD ranked its faces and endings, and with D3 chose the arrangement, and but for magnetic metals and some other magnets set the film's thinning and inner displacements and each slab's far face, which DFT holds as they are. r²SCAN+rVV10 in our DFT code (PAW, 480 eV, dipole correction) relaxed up to 6 Å on each side of the interface, and the same atoms of each slab alone, for up to three pairs of endings. The values are those of the pair with the highest work of separation less the cost of its two cuts, which is the potential's less what the bare slabs gain in DFT. Band edges are those of the unstrained bulk crystals in HSE06, plus any spin–orbit shift from r²SCAN in VASP, lined up by the atoms' potentials in each slab's middle, and followed to the interface along any field there.", "check_against_measurements": {"summary": "The barriers were compared with published measurements on 249 pairs, whatever face was measured and with a pair's two barriers related by its measured gap, and were 0.45 eV off for electrons and 0.53 for holes (root mean square), with the largest misses on wide gaps. Their differences between two substrates under one metal beat predicting none, though for electrons only narrowly without the gaps of over 5 eV, but those between two metals on one substrate didn't: they were 0.44 eV off against 0.38, though 70% of those measured at 0.2 eV or more had the right sign. The works were compared with those of 62 pairs, mostly from liquid drops on ceramics or glass and then raised by 28% (the median by which the solid metals' calculated surface energies exceed their liquids' measured surface tensions), and were 0.76 J/m² too high on average, most of all on nitrides, SiC and diamond, and their differences were worse than predicting none (1.04 against 0.54 J/m²). The dipole is unchecked. Where two metals' barriers were calculated to differ by 0.65 eV or more, the measured difference was typically a third of that, so a ranking of metals is the calculation's, and may not hold in real contacts. The 25 electron barriers that were calculated at 0.6 eV or less, with 1.5 eV or more for holes, were 0.5 eV too low on average. About a fifth of the library was added after this comparison: most of its magnets, ordered alloys and semimetals, every crystal of over 24 atoms, and those with Pr, Nd or a noble gas. Eleven electron barriers with those metals, seven of them Cr's, were then 0.77 eV off, or 0.43 without Cr on BN, which was 2.2 eV too low. Three more were stopped unfinished.", "properties": {"electron barrier": {"bar": "missed, with an error in a change of substrate of 0.63 eV, against a bar of 0.40 and 1.31 for predicting no change", "least_change_taken_as_resolved": "0.65 eV"}, "hole barrier": {"bar": "missed, with an error in a change of substrate of 0.80 eV, against a bar of 0.40 and 1.71 for predicting no change", "least_change_taken_as_resolved": "0.8 eV"}}, "failed": {"a barrier's change between two metals on one substrate": "an error of 0.44 eV, against a bar of 0.40 and 0.38 for predicting no change", "work of separation": "an error in a change of 1.04 J/m², against a bar of 0.45 and 0.54 for predicting no change"}}, "known_limit": "Against measurements of liquid metals on crystals with a gap, this method's works of separation did worse than predicting no change. They are those of ideal, clean faces, and can be many times the measured ones, above all on diamond, SiC and nitrides.", "warnings": ["Nothing tests how far the two crystals would react in time, or whether this interface could be grown. Other faces, endings or oxygen contents can give very different values."], "caution": "Some of these results are doubtful; see the notes after them.", "substrate": {"formula": "Cu3PSe4", "space_group": "Pmn2_1", "lattice_lengths_A": [7.638, 6.639, 6.357], "face": "(110)", "cells_in_the_ending": 1, "outer_planes_before_relaxing": "CuSe, CuSe at 0.4 Å, CuSe at 1.2 Å, PSe at 1.7 Å", "on_the_relaxed_bare_face": "each element's outermost atom lies at a depth of 0.0 Å for Se, 0.8 Å for Cu and 1.6 Å for P", "hse06_gap_eV": 1.07, "r2scan_rvv10_gap_without_spin_orbit_coupling_eV": 0.37, "spin_orbit_coupling_included": true, "bare_ionisation_energy_eV": 5.16, "bare_electron_affinity_eV": 4.09}, "film": {"formula": "CaTi2O4", "space_group": "Cmcm", "lattice_lengths_A": [3.07, 9.7, 10.027], "face": "(001)", "cells_in_the_ending": 1, "outer_planes_before_relaxing": "CaO, O at 1.4 Å, Ti at 1.9 Å, O at 2.5 Å", "on_the_relaxed_bare_face": "each element's outermost atom lies at a depth of 0.0 Å for O, 0.1 Å for Ca and 1.7 Å for Ti", "note": "The lattice lengths are the unstrained crystal's, and the bare levels the strained film's.", "bare_work_function_eV": 2.14}, "fit": "4 cells of CaTi₂O₄(001) on 1 of Cu₃PSe₄(110), with [100] along [001], in 64.3 Å² and 164 atoms; the film is strained by +4.3% and +3.5% in the plane and −2.4% along its normal", "values": {"electron_barrier_eV": 0.51, "hole_barrier_eV": 0.57, "work_of_separation_J_per_m2": 1.24, "shortest_distance_across_A": 2.91, "interface_dipole_eV": -2.46}, "standard_errors": {}, "definitions": {"electron_barrier_eV": "The substrate's conduction edge less the Fermi level.", "hole_barrier_eV": "The Fermi level less the substrate's valence edge.", "work_of_separation_J_per_m2": "The energy to part the interface into two relaxed slabs, with the film still strained.", "shortest_distance_across_A": "The shortest distance between an atom of the substrate and one of the film.", "interface_dipole_eV": "How far joining raises the film's levels against the substrate's, from where a common vacuum level puts them."}, "search": ["the learned potential PET-MAD, with D3's dispersion, relaxed 32 placings of 2 pairs of endings, and has a work of separation of 1.18 J/m² for this one", "Cu₃PSe₄ ends, before relaxing and in one cell of its face, in CuSe, CuSe at 0.4 Å, CuSe at 1.2 Å, PSe at 1.7 Å", "CaTi₂O₄ ends, before relaxing and in one cell of its face, in CaO, O at 1.4 Å, Ti at 1.9 Å, O at 2.5 Å"], "other_endings": ["in the same DFT with CaTi₂O₄ ending in O, Ti at 0.4 Å, O at 1.1 Å, Ti at 1.7 Å, which ranks 0.34 J/m² behind: electron barrier 0.57 eV, hole barrier 0.50 eV, dipole −1.75 eV and work of separation 0.87 J/m², with a bare work function of 2.91 eV for CaTi₂O₄ and O–Cu nearest across (its joined cell's furthest atom, of Se, moved 1.85 Å; less sure, for charge in r²SCAN's own bands, a rearranged joined cell and an unsettled relaxation)"], "bonding": "shortest distance across 2.91 Å (Ca–Se, the film's atom first); contacts within 1.17 times their covalent radii and 0.7 Å of both atoms' shortest: Ca–Se 7.8 per nm² at 2.91–3.11 Å, Ca–Cu 1.6 per nm² at 3.54 Å", "structure": {"cell_A": [[6.357, 0.0, 0.0], [0.0, 10.12, 0.0], [0.0, 0.0, 53.76]], "symbols": "Cu Se Se Cu Cu Se P Se Se P Se Cu Cu Se Se Cu Cu Se Se Cu Cu Se P Se Se P Se Cu Cu Se Se Cu Cu Se Se Cu Cu Se P Se Se P Se Cu Cu Se Se Cu Cu Se Se Cu Cu Se P Se Se P Se Cu Cu Se Se Cu Cu Se Se Cu Cu Se P Se Se P Se Cu Cu Se Se Cu O Ti O Ti O Ca O O Ti O Ti O Ca O O Ti O Ti O Ca O O Ti O Ti O Ca O O Ti O Ti O Ca O O Ti O Ti O Ca O O Ti O Ti O Ca O O Ti O Ti O Ca O O Ti O Ti O Ca O O Ti O Ti O Ca O O Ti O Ti O Ca O O Ti O Ti O Ca O", "substrate_atoms": 80, "positions_from_the_learned_potential_A": [[0.3, 2.48, 8.06], [2.45, 2.02, 7.21], [5.59, 4.55, 7.72], [3.43, 3.85, 8.28], [0.41, 8.81, 9.37], [2.48, 8.78, 8.34], [3.22, 0.7, 8.84], [5.5, 0.53, 8.61], [2.25, 5.24, 9.7], [6.35, 5.1, 9.74], [5.47, 7.13, 10.24], [3.09, 7.41, 10.13], [0.09, 1.41, 10.65], [2.48, 1.42, 10.89], [5.63, 3.62, 11.28], [3.23, 3.7, 11.26], [0.02, 8.0, 12.29], [2.4, 7.93, 12.31], [5.63, 0.13, 12.63], [3.27, 0.0, 12.65], [0.09, 4.43, 13.37], [2.46, 4.43, 13.5], [3.2, 6.55, 13.9], [5.47, 6.52, 13.93], [2.29, 0.85, 14.63], [0.02, 0.82, 14.67], [5.63, 2.94, 15.06], [3.27, 2.94, 15.2], [0.09, 7.36, 15.92], [2.46, 7.23, 15.94], [5.58, 9.56, 16.26], [3.18, 9.52, 16.3], [0.0, 3.61, 17.28], [2.4, 3.57, 17.32], [5.63, 5.9, 17.64], [3.27, 5.77, 17.66], [0.09, 0.07, 18.38], [2.46, 0.08, 18.51], [3.2, 2.19, 18.91], [5.47, 2.16, 18.94], [2.29, 6.61, 19.65], [0.02, 6.58, 19.68], [5.63, 8.7, 20.07], [3.27, 8.7, 20.21], [0.09, 3.01, 20.93], [2.46, 2.88, 20.95], [5.58, 5.2, 21.27], [3.18, 5.16, 21.31], [0.0, 9.38, 22.29], [2.4, 9.34, 22.33], [5.63, 1.54, 22.65], [3.27, 1.41, 22.67], [0.09, 5.84, 23.39], [2.46, 5.84, 23.53], [3.2, 7.96, 23.92], [5.47, 7.93, 23.96], [2.29, 2.26, 24.66], [0.02, 2.23, 24.69], [5.63, 4.34, 25.09], [3.27, 4.35, 25.22], [0.09, 8.77, 25.94], [2.46, 8.64, 25.96], [5.62, 0.86, 26.29], [3.23, 0.79, 26.32], [0.04, 4.9, 27.36], [2.45, 5.13, 27.31], [5.69, 7.22, 27.58], [3.32, 7.32, 27.89], [5.66, 0.25, 29.74], [2.1, 1.68, 28.31], [3.17, 3.58, 28.77], [5.39, 3.23, 28.78], [2.3, 8.35, 29.84], [6.35, 8.34, 29.41], [4.62, 1.02, 31.63], [3.07, 0.47, 30.02], [0.14, 4.77, 30.08], [2.36, 4.32, 30.77], [5.68, 6.77, 31.05], [3.39, 6.43, 30.59], [1.4, 6.37, 46.55], [2.99, 7.5, 45.99], [4.58, 8.84, 45.52], [1.41, 5.08, 45.02], [2.99, 6.54, 44.43], [1.41, 7.79, 43.09], [1.4, 4.49, 43.14], [2.99, 6.58, 41.74], [1.4, 5.14, 41.3], [4.58, 8.95, 40.69], [2.99, 7.69, 40.08], [1.41, 6.26, 39.64], [2.99, 5.08, 38.24], [3.0, 8.35, 38.24], [1.41, 6.31, 36.87], [2.98, 7.68, 36.42], [4.58, 8.99, 35.88], [1.41, 5.15, 35.17], [2.98, 6.6, 34.71], [1.39, 7.72, 33.18], [1.4, 4.37, 33.57], [6.17, 1.31, 46.55], [1.4, 2.44, 45.99], [2.99, 3.78, 45.52], [6.17, 0.02, 45.02], [1.4, 1.48, 44.43], [6.17, 2.73, 43.09], [6.17, 9.55, 43.14], [1.41, 1.52, 41.74], [6.17, 0.08, 41.3], [2.99, 3.89, 40.69], [1.41, 2.63, 40.08], [6.17, 1.2, 39.64], [1.4, 0.02, 38.24], [1.41, 3.29, 38.24], [6.19, 1.27, 36.89], [1.41, 2.62, 36.43], [3.0, 3.94, 35.9], [6.22, 0.1, 35.2], [1.4, 1.55, 34.71], [6.16, 2.8, 33.3], [6.3, 9.36, 33.66], [4.58, 6.37, 46.55], [6.17, 7.5, 45.99], [1.4, 8.84, 45.52], [4.59, 5.08, 45.02], [6.17, 6.54, 44.43], [4.58, 7.79, 43.09], [4.58, 4.49, 43.14], [6.17, 6.58, 41.74], [4.58, 5.14, 41.3], [1.41, 8.95, 40.69], [6.17, 7.69, 40.08], [4.58, 6.26, 39.64], [6.17, 5.08, 38.24], [6.17, 8.35, 38.24], [4.58, 6.32, 36.86], [6.19, 7.68, 36.42], [1.41, 9.02, 36.0], [4.59, 5.16, 35.15], [6.18, 6.6, 34.73], [4.57, 8.05, 33.41], [4.6, 4.36, 33.57], [2.99, 1.31, 46.55], [4.58, 2.44, 45.99], [6.17, 3.78, 45.52], [3.0, 0.02, 45.02], [4.58, 1.48, 44.43], [2.99, 2.73, 43.09], [2.99, 9.55, 43.14], [4.58, 1.52, 41.74], [2.99, 0.08, 41.3], [6.17, 3.89, 40.69], [4.58, 2.63, 40.08], [2.99, 1.2, 39.64], [4.58, 0.02, 38.24], [4.58, 3.29, 38.24], [2.97, 1.27, 36.88], [4.59, 2.62, 36.41], [6.17, 3.94, 35.91], [2.94, 0.09, 35.19], [4.59, 1.53, 34.79], [3.03, 2.79, 33.28], [2.85, 9.36, 33.65]], "relaxed_positions_A": [[0.3, 2.48, 8.06], [2.45, 2.02, 7.21], [5.59, 4.55, 7.72], [3.43, 3.85, 8.28], [0.41, 8.81, 9.37], [2.48, 8.78, 8.34], [3.22, 0.7, 8.84], [5.5, 0.53, 8.61], [2.25, 5.24, 9.7], [6.35, 5.1, 9.74], [5.47, 7.13, 10.24], [3.09, 7.41, 10.13], [0.09, 1.41, 10.65], [2.48, 1.42, 10.89], [5.63, 3.62, 11.28], [3.23, 3.7, 11.26], [0.02, 8.0, 12.29], [2.4, 7.93, 12.31], [5.63, 0.13, 12.63], [3.27, 0.0, 12.65], [0.09, 4.43, 13.37], [2.46, 4.43, 13.5], [3.2, 6.55, 13.9], [5.47, 6.52, 13.93], [2.29, 0.85, 14.63], [0.02, 0.82, 14.67], [5.63, 2.94, 15.06], [3.27, 2.94, 15.2], [0.09, 7.36, 15.92], [2.46, 7.23, 15.94], [5.58, 9.56, 16.26], [3.18, 9.52, 16.3], [0.0, 3.61, 17.28], [2.4, 3.57, 17.32], [5.63, 5.9, 17.64], [3.27, 5.77, 17.66], [0.09, 0.07, 18.38], [2.46, 0.08, 18.51], [3.2, 2.19, 18.91], [5.47, 2.16, 18.94], [2.29, 6.61, 19.65], [0.02, 6.58, 19.68], [5.63, 8.7, 20.07], [3.27, 8.7, 20.21], [0.09, 3.01, 20.93], [2.46, 2.88, 20.95], [5.58, 5.2, 21.27], [3.18, 5.16, 21.31], [0.0, 9.38, 22.29], [2.4, 9.34, 22.33], [5.63, 1.54, 22.65], [3.27, 1.41, 22.67], [0.09, 5.84, 23.39], [2.46, 5.84, 23.53], [3.2, 7.96, 23.92], [5.47, 7.93, 23.96], [2.29, 2.26, 24.66], [0.02, 2.23, 24.69], [5.63, 4.34, 25.09], [3.27, 4.35, 25.22], [0.09, 8.77, 25.94], [2.46, 8.64, 25.96], [5.63, 0.86, 26.32], [3.25, 0.79, 26.3], [0.05, 4.89, 27.35], [2.45, 5.14, 27.31], [5.69, 7.21, 27.56], [3.31, 7.33, 27.87], [5.7, 0.28, 29.68], [2.1, 1.66, 28.29], [3.17, 3.57, 28.77], [5.41, 3.24, 28.8], [2.3, 8.31, 29.86], [6.35, 8.35, 29.38], [4.64, 0.91, 31.62], [3.09, 0.45, 29.96], [0.17, 4.81, 30.05], [2.37, 4.3, 30.77], [5.7, 6.8, 31.04], [3.45, 6.39, 30.49], [1.41, 6.4, 46.55], [2.99, 7.53, 45.99], [4.58, 8.87, 45.52], [1.41, 5.11, 45.03], [2.99, 6.57, 44.44], [1.41, 7.82, 43.09], [1.41, 4.52, 43.14], [3.0, 6.61, 41.74], [1.41, 5.18, 41.3], [4.59, 8.98, 40.69], [3.0, 7.72, 40.09], [1.41, 6.29, 39.65], [3.0, 5.11, 38.25], [3.0, 8.38, 38.25], [1.41, 6.34, 36.86], [2.98, 7.7, 36.43], [4.58, 9.01, 35.89], [1.41, 5.14, 35.17], [3.0, 6.61, 34.71], [1.39, 7.71, 33.2], [1.4, 4.34, 33.58], [6.17, 1.34, 46.55], [1.41, 2.47, 45.99], [2.99, 3.81, 45.52], [6.18, 0.05, 45.03], [1.41, 1.51, 44.44], [6.17, 2.76, 43.09], [6.17, 9.58, 43.14], [1.41, 1.55, 41.74], [6.17, 0.12, 41.3], [3.0, 3.92, 40.69], [1.41, 2.66, 40.09], [6.17, 1.23, 39.65], [1.41, 0.05, 38.25], [1.41, 3.32, 38.25], [6.18, 1.29, 36.88], [1.41, 2.66, 36.43], [3.0, 3.96, 35.92], [6.21, 0.1, 35.21], [1.4, 1.57, 34.72], [6.16, 2.76, 33.29], [6.31, 9.35, 33.68], [4.58, 6.4, 46.55], [6.17, 7.53, 45.99], [1.4, 8.87, 45.52], [4.59, 5.11, 45.03], [6.17, 6.57, 44.44], [4.59, 7.82, 43.09], [4.58, 4.52, 43.14], [6.17, 6.61, 41.74], [4.58, 5.18, 41.3], [1.41, 8.98, 40.69], [6.17, 7.72, 40.09], [4.59, 6.29, 39.65], [6.17, 5.11, 38.25], [6.18, 8.38, 38.25], [4.58, 6.34, 36.86], [6.18, 7.71, 36.43], [1.41, 9.05, 36.03], [4.59, 5.18, 35.14], [6.17, 6.61, 34.73], [4.58, 8.04, 33.41], [4.61, 4.33, 33.58], [2.99, 1.34, 46.55], [4.58, 2.47, 45.99], [6.17, 3.81, 45.52], [3.0, 0.05, 45.03], [4.58, 1.51, 44.44], [3.0, 2.76, 43.09], [2.99, 9.58, 43.14], [4.59, 1.55, 41.74], [3.0, 0.12, 41.3], [6.17, 3.92, 40.69], [4.59, 2.66, 40.09], [3.0, 1.23, 39.65], [4.58, 0.05, 38.25], [4.59, 3.32, 38.25], [2.99, 1.29, 36.88], [4.59, 2.65, 36.43], [6.17, 3.97, 35.93], [2.95, 0.1, 35.2], [4.59, 1.54, 34.77], [3.04, 2.76, 33.3], [2.85, 9.36, 33.66]], "largest_force_eV_per_A": 0.049}, "notes_on_the_results": {"warnings": ["The joined cell has rearranged, moving an atom of Se in Cu₃PSe₄ by 2.0 Å, and another search could end elsewhere."]}, "run_times": ["structure search with the learned potential PET-MAD and D3 (164 atoms): 343 s on 16 vCPUs (AMD EPYC).", "r²SCAN+rVV10 potentials and edges of a bulk crystal in our DFT code (16 atoms): 9 s on 16 vCPUs (AMD EPYC).", "HSE06 band edges of a bulk crystal in our DFT code (16 atoms): 11 s on 16 vCPUs (AMD EPYC).", "r²SCAN+rVV10 relaxation of a slab in our DFT code, 2 runs (80 to 164 atoms): 307 to 916 s each on 16 vCPUs (Intel Xeon).", "r²SCAN+rVV10 single point of a slab in our DFT code (164 atoms): 497 s on 60 vCPUs (Intel Xeon).", "r²SCAN+rVV10 single point of a slab in our DFT code (80 atoms): 137 s on 16 vCPUs (AMD EPYC).", "r²SCAN+rVV10 relaxation of a slab in our DFT code, 5 runs (84 to 164 atoms): 441 to 7,855 s each on 16 vCPUs (Intel Xeon).", "r²SCAN+rVV10 single point of a slab in our DFT code, 2 runs (84 atoms): 310 to 393 s each on 16 vCPUs (Intel Xeon).", "r²SCAN+rVV10 single point of a slab in our DFT code (164 atoms): 2,366 s on 60 vCPUs (Intel Xeon)."]}